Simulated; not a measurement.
{"property": "how strain changes a point defect's energies", "host": "fluorite-type CaF2", "formula": "CaF2", "defect": "an interstitial F paired with an interstitial H", "symbol": "F_i–H_i", "method": "Plane-wave PAW DFT, in a supercell of 120 sites with one k-point away from Γ, Gaussian smearing of 0.01 eV and no symmetry, at 0 K and without vibrations, dispersion or spin–orbit coupling. Each charge starts from its own lowest site, structure and spin, which a search of many sites, rebonded shapes and random moves had found in r²SCAN and HSE06, without strain and with an older build. HSE06 relaxed the atoms to 0.005 eV/Å without strain, and to 0.01 at each strain of the series. DD-r²SCAN and r²SCAN each moved the atoms again, without strain. Each method has its own lattice and elastic constants, and its cutoff's middle is 510 eV in HSE06, 570 eV in DD-r²SCAN and 570 eV in r²SCAN. DD-r²SCAN is a dielectric-dependent global hybrid on r²SCAN, whose 45.6% of exact exchange is the inverse of r²SCAN's optical permittivity. G₀W₀ gives only the slope of the host's gap, on r²SCAN's orbitals and lattice and among 4×4×4 k-points. Each relaxed cell was searched for lower electronic states, with an open shell's net spin held. A strained one starts from the unstrained structure and magnetic order, so another form may come lower under strain. Dipoles come from the stress less the perfect supercell's, averaged over the defect's own symmetry. Charged formation energies have Kumagai and Oba's correction, with r²SCAN's static permittivity and its slope in the strain. Their dipoles take the band edge's own slope, in place of the program's estimated offset.", "known_error": "Against measurements, and as a share of their mean size, HSE06 missed the volumes of 12 dopants in Si, Ge, GaAs and diamond by 20% on average, the pressure shifts of 16 levels in Si, Ge, GaAs and InP by 19%, and the traceless dipoles of 6 defects in Si and diamond by 26%, with every clear sign right. Most of those levels' shifts are largely the band's own. No other host was checked, and so no oxide or nitride.", "definitions": "Strain and stress are positive in tension. The conventional cell's a lies along x and its b in the plane of x and y, and tensors are listed as xx, yy, zz, yz, xz and xy. The elastic dipole is minus the formation energy's slope in the strain, with the atoms' chemical potentials fixed. The relaxation volume is that energy's slope in the pressure, where 1 Å³ is 6.24 meV/GPa. It's the crystal's change of volume at a fixed number of sites. An atom's listed neighbours are only its nearest, and may leave out bonds that are over about a tenth longer. A charged defect's values depend on where its electrons go, and have the Fermi level tied to the valence band's top unless they name the conduction band. Where a strain splits either edge, dipoles and slopes take its mean, while the series takes the highest valence state and the lowest conduction one. Under biaxial strain the crystal is a film on the named plane with a free face, and under uniaxial stress a bar along the named direction with free sides, both by linear elasticity. Slopes are for the printed orientation under each equivalent plane or direction. The series takes at each sign the one that lowers the energy most, as if the defect could turn. Each charge is oriented and turned by itself, so the difference of two charges' printed slopes needn't be a level's.", "notes": ["By the search it can also take the charge -2, at which it wasn't strained.", "All the methods share a supercell and k-point that needn't have the host's symmetry. Where an unpaired electron has nearly equal orbitals to choose from, that can pick one or turn the dipole."], "host_crystal": {"space_group": "Fm-3m", "a_b_c_Å": {"HSE06": [5.468, 5.468, 5.468], "DD-r²SCAN": [5.404, 5.404, 5.404], "r²SCAN": [5.438, 5.438, 5.438]}, "volume_per_atom_Å3": {"HSE06": 13.62, "DD-r²SCAN": 13.15, "r²SCAN": 13.4}, "bulk_modulus_GPa": {"HSE06": 83, "DD-r²SCAN": 95, "r²SCAN": 89}, "elastic_constants_in_HSE06_GPa": {"C11": 165, "C12": 43, "C44": 32}, "band_gap_eV": {"HSE06": 9.34, "DD-r²SCAN": 12.89, "r²SCAN": 8.03}, "gap_under_pressure_meV_per_GPa": {"HSE06": 76.0, "DD-r²SCAN": 70.9, "r²SCAN": 67.1, "G₀W₀": 65.9}, "dipole_to_add_per_unit_charge_for_the_conduction_band_in_HSE06_eV": [6.3, 6.3, 6.3, 0.0, 0.0, 0.0]}, "states": [{"charge": 1, "net_spin_μB": 1, "structure_in_HSE06": {"point_group_within_0.04_Å": "1", "in_words": "One H lies between the sites, with 2 F at 1.08 to 1.15 Å. One F lies between the sites, with 1 F at 1.90 Å and 2 Ca at 2.46 to 2.51 Å. The host's other largest moves are F by 0.71 Å, Ca by 0.36 Å and Ca by 0.35 Å. The largest moments, in μB, are 0.60 on F and 0.36 on F.", "nearest_atoms_Å": ["F 1.43 -0.49 -0.74", "H -1.43 0.49 0.74", "F -2.51 0.46 0.65", "F -0.29 0.50 0.80", "F 0.44 0.49 -2.03", "Ca -0.90 2.14 2.32", "Ca -0.93 -1.15 -0.85", "Ca 1.91 1.97 -0.68"]}, "Bader_charges_and_volumes_in_HSE06": "H +0.73 e and 0.7 Å³; F -0.35 e and 10.8 Å³; the perfect host's Ca +1.71 e and 11.4 Å³; the perfect host's F -0.86 e and 14.6 Å³", "elastic_dipole_eV": {"HSE06": [7.9, 8.5, 8.5, 2.4, -0.3, 1.2], "DD-r²SCAN": [6.2, 8.4, 8.4, 3.2, -0.6, 1.6], "r²SCAN": [6.6, 8.1, 8.1, 2.8, -0.5, 1.2]}, "relaxation_volume_Å3": {"HSE06": 15.9, "DD-r²SCAN": 13.0, "r²SCAN": 13.6}, "relaxation_volume_with_the_Fermi_level_at_the_conduction_band_Å3": {"HSE06": 28.1, "DD-r²SCAN": 24.3, "r²SCAN": 24.4}, "slopes_of_the_formation_energy": {"meV_per_%_of_biaxial_strain": {"(0 0 1), (0 1 0)": {"HSE06": -119, "DD-r²SCAN": -98, "r²SCAN": -101}, "(1 0 0)": {"HSE06": -129, "DD-r²SCAN": -133, "r²SCAN": -126}}, "meV_per_%_of_strain_under_uniaxial_stress": {"[1 1 0]": {"HSE06": -49, "DD-r²SCAN": -50, "r²SCAN": -45}, "[1 -1 0]": {"HSE06": -13, "DD-r²SCAN": -4, "r²SCAN": -9}, "[1 0 -1]": {"HSE06": -35, "DD-r²SCAN": -36, "r²SCAN": -34}, "[0 1 1]": {"HSE06": -69, "DD-r²SCAN": -83, "r²SCAN": -74}, "[1 0 1]": {"HSE06": -27, "DD-r²SCAN": -19, "r²SCAN": -20}, "[0 1 -1]": {"HSE06": 3, "DD-r²SCAN": 9, "r²SCAN": 8}}}}, {"charge": 0, "net_spin_μB": 0, "structure_in_HSE06": {"point_group_within_0.1_Å": "3m", "in_words": "One H lies between the sites, with 1 F at 0.98 Å. One F lies between the sites, with 1 H at 0.98 Å, 8 F at 2.31 to 2.49 Å and 3 Ca at 2.66 Å.", "nearest_atoms_Å": ["F -0.28 -0.28 -0.28", "H 0.28 0.28 0.28", "F 1.05 1.05 1.05", "F -1.66 1.19 1.19", "F 1.19 1.19 -1.66", "F 1.19 -1.66 1.19", "F -1.69 -1.68 -1.68", "F 1.22 -1.69 -1.69", "F -1.69 1.22 -1.69", "F -1.69 -1.69 1.22", "Ca -2.94 -0.25 -0.25", "Ca -0.25 -0.25 -2.94", "Ca -0.25 -2.94 -0.25"]}, "Bader_charges_and_volumes_in_HSE06": "H +0.74 e and 0.7 Å³; F -0.80 e and 10.6 Å³", "elastic_dipole_eV": {"HSE06": [5.4, 5.4, 5.4, -1.1, -1.1, -1.1], "DD-r²SCAN": [5.3, 5.3, 5.3, -1.1, -1.1, -1.1], "r²SCAN": [5.3, 5.3, 5.3, -1.1, -1.1, -1.1]}, "relaxation_volume_Å3": {"HSE06": 10.3, "DD-r²SCAN": 8.9, "r²SCAN": 9.5}, "slopes_of_the_formation_energy": {"meV_per_%_of_biaxial_strain": {"(0 0 1), (0 1 0), (1 0 0)": {"HSE06": -79, "DD-r²SCAN": -76, "r²SCAN": -76}}, "meV_per_%_of_strain_under_uniaxial_stress": {"[1 1 0], [0 1 1], [1 0 1]": {"HSE06": -5, "DD-r²SCAN": -4, "r²SCAN": -4}, "[1 -1 0], [1 0 -1], [0 1 -1]": {"HSE06": -36, "DD-r²SCAN": -38, "r²SCAN": -36}}}}], "levels": [{"transition": "(+1/0)", "notes": ["In r²SCAN it lies outside the gap."], "above_the_valence_band_eV": {"HSE06": 0.73, "DD-r²SCAN": 2.7, "r²SCAN": -0.28}, "growth_of_its_distance_from_the_valence_band_meV_per_GPa": {"HSE06": -35, "DD-r²SCAN": -25, "r²SCAN": -26}, "growth_of_its_distance_from_the_conduction_band_meV_per_GPa": {"HSE06": 111, "DD-r²SCAN": 96, "r²SCAN": 93}}], "agreement_of_the_methods": "Each of the defect's volumes and slopes has 3 methods. Of the 15 that aren't close to zero, they agree on every sign, and their range is a median 16% of the largest size. They agree on the order of the charges' volumes.", "series_in_HSE06": {"hydrostatic_pressure": {"volume_change_%": [-1.5, 0.0, 1.5], "pressure_GPa": [1.3, 0.0, -1.21], "band_gap_eV": [9.437, 9.341, 9.246], "charge_+1": {"change_in_formation_energy_meV": [124, 0, -126], "the_same_at_the_conduction_band_meV": [221, 0, -220], "mean_distance_from_H_to_its_2_nearest_F_Å": [1.112, 1.113, 1.113], "mean_distance_from_F_to_its_1_nearest_F_Å": [1.899, 1.898, 1.896]}, "charge_0": {"change_in_formation_energy_meV": [82, 0, -79], "mean_distance_from_H_to_its_1_nearest_F_Å": [0.984, 0.985, 0.985], "mean_distance_from_F_to_its_1_nearest_H_Å": [0.984, 0.985, 0.985]}, "(+1/0)_above_the_valence_band_eV": [0.688, 0.731, 0.778]}, "biaxial_strain_on_(0 0 1)_unless_another_is_named": {"strain_%": [-2.0, -1.0, 0.0, 1.0, 2.0], "stress_GPa": [-3.94, -1.91, 0.0, 1.8, 3.49], "volume_change_per_unit_strain": 1.48, "band_gap_eV": [9.45, 9.402, 9.341, 9.188, 9.03], "rise_of_the_valence_top_beyond_its_mean_slope_meV": [63, 29, 0, 56, 113], "charge_+1": {"plane": ["(0 0 1)", "(0 0 1)", null, "(1 0 0)", "(1 0 0)"], "change_in_formation_energy_meV": [277, 143, 0, -74, -152], "the_same_at_the_conduction_band_meV": [386, 204, 0, -227, -463], "mean_distance_from_H_to_its_2_nearest_F_Å": [1.111, 1.112, 1.113, 1.114, 1.114], "mean_distance_from_F_to_its_1_nearest_F_Å": [1.907, 1.902, 1.898, 1.9, 1.902]}, "charge_0": {"change_in_formation_energy_meV": [154, 78, 0, -80, -162], "mean_distance_from_H_to_its_1_nearest_F_Å": [0.984, 0.984, 0.985, 0.985, 0.987], "mean_distance_from_F_to_its_1_nearest_H_Å": [0.984, 0.984, 0.985, 0.985, 0.987]}, "(+1/0)_above_the_valence_band_eV": [0.608, 0.666, 0.731, 0.725, 0.721]}, "uniaxial_stress_along_[1 1 0]_unless_another_is_named": {"strain_%": [-1.0, 0.0, 1.0], "stress_GPa": [-0.98, 0.0, 0.94], "volume_change_per_unit_strain": 0.38, "band_gap_eV": [9.358, 9.341, 9.302], "rise_of_the_valence_top_beyond_its_mean_slope_meV": [7, 0, 14], "charge_+1": {"direction": ["[0 1 -1]", null, "[0 1 1]"], "change_in_formation_energy_meV": [5, 0, -54], "the_same_at_the_conduction_band_meV": [22, 0, -92], "mean_distance_from_H_to_its_2_nearest_F_Å": [1.113, 1.113, 1.113], "mean_distance_from_F_to_its_1_nearest_F_Å": [1.897, 1.898, 1.899]}, "charge_0": {"direction": ["[1 1 0]", null, "[1 -1 0]"], "change_in_formation_energy_meV": [6, 0, -35], "mean_distance_from_H_to_its_1_nearest_F_Å": [0.985, 0.985, 0.985], "mean_distance_from_F_to_its_1_nearest_H_Å": [0.985, 0.985, 0.985]}, "(+1/0)_above_the_valence_band_eV": [0.731, 0.731, 0.749]}}, "run_times": ["HSE06 relaxation and search for lower states of the perfect supercell, in the DFT code (120 atoms): 22 s on one H200.", "HSE06 relaxation and search for lower states, in the DFT code, 2 runs (122 atoms): 30 to 47 s each on one H100.", "HSE06 relaxations and searches for lower states under strain of the perfect supercell, in the DFT code, 7 runs (120 atoms): 34 to 62 s each on one H200.", "HSE06 relaxations and searches for lower states under strain, in the DFT code, 2 runs (122 atoms): 159 to 199 s each on one H100.", "DD-r²SCAN relaxation and search for lower states of the perfect supercell, in the DFT code (120 atoms): 37 s on one H200.", "DD-r²SCAN relaxation and search for lower states, in the DFT code, 2 runs (122 atoms): 49 to 50 s each on one H100.", "r²SCAN relaxation and search for lower states of the perfect supercell, in the DFT code (120 atoms): 142 s on 8 vCPUs (AMD EPYC).", "r²SCAN relaxation and search for lower states, in the DFT code, 2 runs (122 atoms): 143 to 316 s each on 8 vCPUs (AMD EPYC)."]}